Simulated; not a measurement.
{"formula": "Fr2AuCl5", "space_group": "I4mm", "property": "orbital make-up of the electronic states", "method": {"name": "r²SCAN+rVV10, with Löwdin's projections of the states", "program": "our DFT code", "known_error": "In our tests on 61 crystals, our DFT code and VASP agreed within 0.05 eV on a centre and 1 point on a share nine times in ten, but another choice of orbitals often changes a share by 10 to 60% of itself, and typically moves a centre by 0.1 eV, or by 0.3 for an early metal's d and 0.7 for a metal's p."}, "notes": ["Our DFT code projects the states on free atoms' orbitals, made orthogonal by Löwdin's method, and our own script averages over energy, so counts and shares are approximate.", "A shell's centre is the mean energy of the middle 80% of its filled states, over all its element's atoms, and its marks are the means around their 10% and 90% points. Its count includes its share of the bonds, so a formally empty shell has one too.", "Energies are from the valence-band top, and states are counted down to −12 eV, or −17 for Cl 3p. A shell may have gaps between its marks, so its centre is a mean and needn't be a level. Weight in a distant band can pull a mark far out, and the centre too.", "The shares of the highest filled and the lowest empty state are means over any states that are degenerate with them. Those within 0.3 eV can differ, since a flatter band nearby can outweigh that state.", "The rest of the states lies in shells that aren't named, such as most elements' outer s, or in no orbital, as between the atoms. Most metals' empty p shells aren't projected on, so their neighbours' counts and shares take in part of that weight.", "These states are calculated without spin–orbit coupling, which would split Au 5d.", "The remaining notes are on the crystal's structure and ground state.", "Nearly all the compounds of Fr from which the hull is built are copies of like elements' compounds, so a missing competing phase is likelier than usual."], "caution": "The crystal's structure or ground state is in some doubt; see the notes after the results.", "structure": {"cell": {"a": 7.148, "c": 10.593}, "sites": [["Fr", "4b", 0, 0.5, 0], ["Au", "2a", 0, 0, 0.2412], ["Cl", "2a", 0, 0, 0.9621], ["Cl", "8c", 0.2292, 0.2292, 0.2537]], "relaxed_in": "r²SCAN+rVV10", "starting_structure": "a guess, made by putting other elements into another crystal's structure, with its cell estimated from like compounds, by learned potentials and a fit to DFT's volumes"}, "values": {"filled_shells": {"Au 5d": {"electrons_per_atom": 9.0, "centre_eV": -4.32, "lower_mark_eV": -6.1, "upper_mark_eV": -1.5}, "Cl 3p": {"electrons_per_atom": 5.5, "centre_eV": -2.16, "lower_mark_eV": -5.1, "upper_mark_eV": -0.5}}, "shares_within_0.3_eV_of_the_valence_band_top_percent": {"Cl 3p": 89, "Au 5d": 9, "the rest": 3}, "shares_within_0.3_eV_of_the_conduction_band_bottom_percent": {"Cl 3p": 65, "Au 5d": 31, "the rest": 4}, "shares_of_the_highest_filled_state_percent": {"Cl 3p": 88, "Au 5d": 8, "the rest": 3}, "shares_of_the_lowest_empty_state_percent": {"Cl 3p": 66, "Au 5d": 30, "the rest": 4}}, "ground_state": {"method": "r²SCAN+rVV10", "program": "our DFT code", "energy_above_hull_meV_per_atom": 23, "magnetic_order": "none"}, "notes_on_the_results": {"notes": ["The remaining notes are on the crystal's structure and ground state.", "In our tests on compounds of Rh, Ir, Pd, Pt or Au with oxygen or a halogen, so narrow a gap in r²SCAN+rVV10 was typically 45 to 65% narrower than HSE06's, which may itself be too wide."]}, "run_times": {"this_property": ["Our DFT code, r²SCAN+rVV10 single point with density of states (8 atoms, 5×5×5 k-mesh, 11×11×11 k-mesh for the density of states): 46 s on 16 vCPUs (Intel Xeon)."]}}